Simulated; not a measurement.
{"property": "migration barrier, by several methods", "host": "InP", "host_structure": "zinc-blende", "defect": "interstitial Hf", "charge": 2, "unpaired_electrons": 0, "definition": "The highest point of the lowest path that was found on which the guest can travel without end in at least one direction, counted from the defect's lowest form (a form is a relaxed local minimum), at a fixed charge and spin. As for diffusion in equilibrium, the path needn't pass through that form, though a guest that starts there has to get out of it first. The guest may take a host atom's site while that atom stays beside it (within 3.3 Å for the lowest form, unless the path has a lower one, and about 4.7 Å on the way, or 0.3 Å more in the larger cell). It leaves out the energy to form the defect, and any trapping at others. That path is r²SCAN's, for travel in all three dimensions. A rough first look in r²SCAN tried the charges +4, +3, +2, +1 and 0. This one was taken as the lowest of those over part of the gap. It needn't be the stable one at a given Fermi level.", "in_every_method": "The structures are r²SCAN's, in fixed supercells on the host's r²SCAN lattice, and the other methods' values are at those. A method shares the doubts of those that it builds on. There is no zero-point, thermal or spin–orbit term, and the two functionals have no added dispersion term. The values are for supercells with no spin polarisation, and a state with opposite moments on two parts of the defect can be lower. A charged cell has a uniform background, and no correction, which would nearly cancel in a barrier.", "check_against_measurements": "The measured barriers were of guests and vacancies, mostly in silicon, all under 2.1 eV, and none of a halogen. RPA+ and CCSD(T) came no nearer than r²SCAN. The search can miss a lower form or path, which no later method would mend, and a measured barrier can include trapping or be along a harder direction.", "methods": [{"method": "r²SCAN", "program": "dft", "how": "Plane-wave PAW DFT, on the host's r²SCAN lattice, with the supercell fixed and all atoms free. Forms were relaxed from many starts and joined by climbing-image elastic bands, in r²SCAN at 420 eV, in 64 sites with 2×2×2 k-points. The search then went on from its low forms and hops in 216 sites with one mean-value k-point. In all it took 202 relaxations and 133 bands in r²SCAN. r²SCAN's barrier is from single points on the deciding structures, at 520 eV with 2×2×2 k-points. Those runs were made earlier, and aren't among the times below.", "known_error": "It missed 20 measured barriers in covalent semiconductors by 0.11 eV on average (at worst 0.75 too low).", "barrier_eV": 1.31}, {"method": "HSE06", "program": "dft", "how": "r²SCAN's value, plus the change from r²SCAN to HSE06 in self-consistent single points, in 64 sites at 520 eV with 2×2×2 k-points.", "known_error": "It missed 20 measured barriers in covalent semiconductors by 0.14 eV on average (at worst 0.76 too low).", "barrier_eV": 1.39}, {"method": "RPA+ on r²SCAN's orbitals", "program": "dft", "how": "r²SCAN's value, plus the change from r²SCAN to exact exchange with random-phase correlation and a local short-range correction, evaluated once on r²SCAN's orbitals. That is for the whole cell of 64 sites at 500 eV, without the cores' correlation, at the one k-point (½, ½, 0).", "known_error": "It missed 19 measured barriers in covalent semiconductors by 0.11 eV on average (at worst 0.78 too low). Another k-point moved its change by up to 0.24 eV in a test with a small gap, and by 0.03 or less in four others.", "barrier_eV": 1.27, "each_run_with_its_scf": ["21.9 minutes on 32 vCPUs, with 21 GiB", "21.1 minutes on 32 vCPUs, with 21 GiB"]}, {"method": "RPA+ on HSE06's orbitals", "program": "dft", "how": "HSE06's value, plus the change from HSE06 to exact exchange with random-phase correlation and a local short-range correction, evaluated once on HSE06's orbitals. That is for the whole cell of 64 sites at 500 eV, without the cores' correlation, at the one k-point (½, ½, 0).", "known_error": "It missed 20 measured barriers in covalent semiconductors by 0.11 eV on average (at worst 0.77 too low). Other k-points moved its change by up to 0.05 eV in five hops in Si and Ge.", "barrier_eV": 1.3, "each_run_with_its_scf": ["30.9 minutes on 32 vCPUs, with 28 GiB", "27.1 minutes on 32 vCPUs, with 28 GiB"]}, {"method": "CCSD(T) embedded in RPA+", "program": "dft", "how": "The value in RPA+ on HSE06's orbitals, plus the change when coupled cluster with singles, doubles and perturbative triples replaces it for a region around the defect, in the same cell and at the same k-point. It keeps about 8 to 11 virtual natural orbitals for each occupied one, with an MP2 correction for more. The rest of the crystal stays in RPA+.", "known_error": "It missed 20 measured barriers in covalent semiconductors by 0.11 eV on average (at worst 0.73 too low). A larger region or more virtual orbitals moved it by up to 0.03 eV in five simple closed-shell hops.", "why_null": "It wasn't run, since a region of whole shells, with all the nearest neighbours of the atoms that change, would have over about 48 occupied orbitals, the limit that was set for these machines' memory.", "barrier_eV": null}], "structures": {"about": "r²SCAN's places in the smaller cell, in Å, of the atoms near the change, at the minimum and then at the saddle, where like atoms are paired by nearness. The saddle needn't lie beside the minimum, so the arrows needn't show a single hop, and an atom's periodic image may be nearer to the guest than the place that is shown.", "unit_cell_ang": [[5.907, 0.0, 0.0], [0.0, 5.907, 0.0], [0.0, 0.0, 5.907]], "supercell_ang": [[0.0, 0.0, 11.814], [11.814, 0.0, 0.0], [0.0, 11.814, 0.0]], "atoms": ["Hf 0.00 0.00 0.00 → -1.84 -0.53 -0.53", "In -2.78 0.02 0.00 → -1.63 1.44 1.43", "P -0.91 1.68 -1.68 → -1.06 1.59 -1.63", "P -0.91 -1.68 1.67 → -1.06 -1.62 1.58", "P -4.18 -1.47 -1.48 → -4.04 -1.38 -1.38", "P -4.18 1.49 1.48 → -4.25 1.52 1.52", "P 1.64 1.43 1.42 → 1.79 1.47 1.47", "P 1.64 -1.42 -1.43 → 1.69 -1.47 -1.47", "In -2.65 2.93 2.92 → -3.04 3.17 3.17", "P -1.20 4.46 1.48 → -1.24 4.31 1.48", "P -1.20 1.48 4.45 → -1.24 1.48 4.30", "In 0.36 3.23 -0.08 → 0.49 3.05 -0.12", "In 0.36 -0.08 3.23 → 0.49 -0.11 3.05", "In 0.36 -3.23 0.08 → 0.36 -3.11 0.01", "In 0.36 0.09 -3.23 → 0.36 0.01 -3.12"]}, "run_times": ["r²SCAN single point, in the DFT code, 2 runs (65 atoms): 23 s each on 16 vCPUs (AMD EPYC).", "HSE06 single point, in the DFT code, 2 runs (65 atoms): 158 to 159 s each on 16 vCPUs (AMD EPYC).", "RPA+ single point on r²SCAN's orbitals, in the DFT code, 2 runs (65 atoms): 1,268 to 1,314 s each on 32 vCPUs (AMD EPYC).", "RPA+ single point on HSE06's orbitals, in the DFT code, 2 runs (65 atoms): 1,631 to 1,855 s each on 32 vCPUs (AMD EPYC)."]}